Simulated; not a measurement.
{"subject": "Diffusion of P in place of Si, with one Si vacancy, along the Σ11 (113)[1-10] symmetric tilt boundary of CoSi2 (fluorite)", "series": ["Vacancies, alone or with a guest, diffusing along the Σ11 (113)[1-10] symmetric tilt boundary of CoSi2 (fluorite), in which the moving element changes", "Diffusion of P in place of Si, with one Si vacancy, along grain boundaries of CoSi2 (fluorite), in which the boundary changes"], "method": "Plane-wave PAW r²SCAN, at a cutoff of 510 eV, with no spin–orbit coupling, zero-point energy, tunnelling or entropy. The periodic cell has 180 sites and one defect, 8.4 Å from its images. Its size is fixed, as are the atoms at its second boundary, 12.1 Å away. The perfect crystal's cell has 96 sites, and meshes that are about as dense. The perfect crystal's lowest form was also relaxed in r²SCAN in a cell of 324 sites. That changes its lowest energy by -0.11 eV in r²SCAN, and the segregation energies count from there. PBEsol and RPBE take r²SCAN's change. The perfect crystal's barriers are still the smaller cell's. A learned potential proposed the defect's forms and the hops between them, some of several atoms at once, within about 4.5 Å of the boundary. An optimiser of ours then relaxed on r²SCAN's forces the forms that might be lowest, and the forms and saddles of the lowest routes, aiming at 0.03 eV/Å, on 4 k-points and with a Gaussian smearing of 0.25 eV. Those runs had no spin. It passed by those of the host's hops that the potential, corrected by the case's DFT results, put about 0.3 eV or more under their route's top. Hops in which atoms pass from site to site in a ring round the cell, or that take an antisite about half its width from the rest of the defect, were left out. Each relaxed hop was traced from end to end, in steps that move no atom by more than about 1 Å, so a short one may have no points but its ends and its top. No frequencies were calculated. Each energy is a single point on 25 k-points, with a search for lower electronic states, extrapolated from a smearing of 0.15 eV. There the program solves a few k-points and interpolates to the rest, and the search's trials take a coarser mesh. The other methods are such single points on r²SCAN's deciding structures, on 25 k-points, scaled to their own volume of CoSi2: PBEsol (390 eV, lengths × 0.9993) and RPBE (390 eV, lengths × 1.0144). Lengths, charges and moments are r²SCAN's. A route is a chain of hops that carries P on without end, at least partly along the named direction, and its migration barrier is its highest point over that defect's lowest form. A guest and its vacancy or extra atom travel together, within about half the cell's width, so routes on which they part are left out. Of the host's atoms only Si was sent from site to site, so forms and routes with antisites weren't sought, though any that turned up count. They could raise or lower the barrier. Each migration barrier counts from the lowest state in its own cell, so where the boundary binds the mover it can have a higher one than the crystal and still carry more.", "known_errors": "In random cases without a gap, a second search, twice as hard and on another potential, changed the easiest direction's value by 0.03 eV on average (2% of the mean value), and by over 0.1 eV in 4 of 32, and the other direction's by 0.02 eV on average (1% of the mean value), and by over 0.1 eV in 3 of 32. In tests, mostly of metals' grain boundaries, a new search in a cell of about twice the area changed the easiest direction's value by 0.15 eV on average (8% of the mean value), and by over 0.1 eV in 7 of 12, and the other direction's by 0.13 eV on average (6% of the mean value), and by over 0.1 eV in 3 of 11. One ordered boundary or interface at 0 K isn't a real one, which is more disordered and has many routes. ", "lab_check": "Too few measurements could be compared to pass or fail our migration barriers in conducting compounds. The mean error of r²SCAN was 1.56 eV for 3 loosely measured activation energies of guests in films of TiN (205% of their size, with all of ours too high). Such measurements disagree widely, and a film may have open gaps between its grains.", "clean_boundary": {"method": "r²SCAN", "crystal": "fluorite", "sigma": 11, "disorientation_deg": 50.48, "energy_J_m2": 1.024, "excess_volume_A": 0.06, "roomiest_hole_radius_A": 2.29, "roomiest_hole_radius_in_the_bulk_A": 2.3, "repeat_in_coincidence_cells": 2, "found_by": "A search of 2,272 trials on interatomic potentials, ranked by the learned PET-MAD, varied the grains' slide, the boundary's number of atoms and its repeat, at the crystal's composition. r²SCAN relaxed the lowest candidates, and this is the lowest of those that ended soundly, or the simplest that ties with it."}, "doubts": ["At the boundary a lone Si vacancy's lowest form has antisites in r²SCAN. Those weren't sought systematically beside the guest, so the pair may be only metastable, and its values don't compare with that vacancy's."], "in_the_perfect_crystal": [{"defect": "P in place of Si, with one Si vacancy", "searched": {"PET-MAD": {"starts": 105, "forms": 16, "paths": 53}, "r²SCAN": {"forms": 4, "paths": 4, "further_tops_looked_at": 1}}, "forms": [{"form": "A", "P": {"neighbours_A": {"Co": [2.22, 2.22, 2.23, 2.24], "Si": [2.67, 2.67, 2.67, 2.68, 2.68]}, "next_atom_beyond_those_A": 3.68, "Voronoi_volume_A3": 13.5, "from_the_nearest_Si_site_A": 0.02, "Bader_charge_e": -0.4}, "emptiest_Si_site_before_it_was_emptied": {"neighbours_A": {"Co": [2.3, 2.3, 2.3, 2.3], "Si": [2.66, 2.66, 2.66, 2.66, 2.66, 2.66]}, "next_atom_beyond_those_A": 3.76, "Voronoi_volume_A3": 13.5}, "nearest_atom_to_that_site_now_A": 2.14, "P_to_that_A": 2.68, "over_the_lowest_form_eV": {"r²SCAN": 0.0}}, {"form": "B", "P": {"neighbours_A": {"Co": [2.19, 2.2, 2.24, 2.32], "Si": [2.6, 2.63, 2.71, 2.78, 2.79]}, "next_atom_beyond_those_A": 3.7, "Voronoi_volume_A3": 14.5, "from_the_nearest_Si_site_A": 0.08, "Bader_charge_e": -0.44}, "emptiest_Si_site_before_it_was_emptied": {"neighbours_A": {"Co": [2.3, 2.3, 2.3, 2.3], "Si": [2.66, 2.66, 2.66, 2.66, 2.66, 2.66]}, "next_atom_beyond_those_A": 3.76, "Voronoi_volume_A3": 13.5}, "nearest_atom_to_that_site_now_A": 2.15, "P_to_that_A": 2.64, "host_atoms_well_off_their_sites": 1, "over_the_lowest_form_eV": {"r²SCAN": 1.07}}], "main_hops": [{"hop": 1, "between_forms": ["B", "B"], "atoms_that_move_A": [["P", 2.62]], "P_at_the_top": {"neighbours_A": {"Co": [2.19, 2.19], "Si": [2.41, 2.47]}, "next_atom_beyond_those_A": 2.72, "Voronoi_volume_A3": 15.6, "Bader_charge_e": -0.57}, "top_over_its_two_ends_eV": {"r²SCAN": [0.57, 0.57]}, "top_over_the_lowest_form_eV": {"r²SCAN": 1.64}}, {"hop": 2, "between_forms": ["A", "B"], "atoms_that_move_A": [["Co", 2.5]], "Co_at_the_top": {"neighbours_A": {"P": [2.1], "Si": [2.18, 2.18]}, "next_atom_beyond_those_A": 2.7, "Voronoi_volume_A3": 14.9, "Bader_charge_e": -0.12, "moment_muB": 1.21}, "top_over_its_two_ends_eV": {"r²SCAN": [1.98, 0.9]}, "top_over_the_lowest_form_eV": {"r²SCAN": 1.98}}, {"hop": 3, "between_forms": ["A", "one that isn't listed"], "atoms_that_move_A": [["Si", 2.73]], "Si_at_the_top": {"neighbours_A": {"Co": [2.12, 2.13]}, "next_atom_beyond_those_A": 2.61, "Voronoi_volume_A3": 15.5, "Bader_charge_e": 0.8}, "top_over_the_lowest_form_eV": {"r²SCAN": 2.0}}], "lowest_route_in_any_direction": {"hops_in_a_repeat": 10, "repeat_A": 3.76, "highest_hop": 3, "migration_barrier_eV": {"r²SCAN": 2.0, "PBEsol": 1.88, "RPBE": 1.77}}}], "at_the_boundary": [{"defect": "P in place of Si, with one Si vacancy", "searched": {"PET-MAD": {"starts": 700, "forms": 323, "paths": 538}, "r²SCAN": {"forms": 31, "paths": 21, "further_tops_looked_at": 10}}, "forms": [{"form": "A", "P": {"height_A": 1.07, "neighbours_A": {"Co": [2.16, 2.17, 2.34], "Si": [2.18, 2.5, 2.54, 2.58]}, "next_atom_beyond_those_A": 2.92, "Voronoi_volume_A3": 13.1, "from_the_nearest_Si_site_A": 0.07}, "emptiest_Si_site_before_it_was_emptied": {"height_A": 1.13, "neighbours_A": {"Co": [2.2, 2.22, 2.46, 2.47], "Si": [2.27, 2.46, 2.52, 2.63, 2.68, 2.71]}, "next_atom_beyond_those_A": 3.42, "Voronoi_volume_A3": 12.1}, "nearest_atom_to_that_site_now_A": 1.97, "P_to_that_A": 4.33, "over_the_lowest_form_eV": {"r²SCAN": 0.0}}, {"form": "B", "P": {"height_A": 0.02, "neighbours_A": {"Co": [2.21, 2.24, 2.29, 2.3], "Si": [2.57, 2.74, 2.81, 2.82, 2.85]}, "next_atom_beyond_those_A": 3.57, "Voronoi_volume_A3": 14.9, "from_the_nearest_Si_site_A": 0.14}, "emptiest_Si_site_before_it_was_emptied": {"height_A": 1.13, "neighbours_A": {"Co": [2.21, 2.22, 2.53], "Si": [2.24, 2.51, 2.53, 2.62, 2.77, 2.78]}, "next_atom_beyond_those_A": 3.57, "Voronoi_volume_A3": 13.5}, "nearest_atom_to_that_site_now_A": 1.89, "P_to_that_A": 2.77, "over_the_lowest_form_eV": {"r²SCAN": 0.8}}, {"form": "C", "P": {"height_A": 1.19, "neighbours_A": {"Co": [2.18, 2.24, 2.5], "Si": [2.2, 2.44, 2.61]}, "next_atom_beyond_those_A": 2.91, "Voronoi_volume_A3": 15.0, "from_the_nearest_Si_site_A": 0.24}, "emptiest_Si_site_before_it_was_emptied": {"height_A": 1.47, "neighbours_A": {"Co": [2.31, 2.44, 2.44, 2.49], "Si": [2.52, 2.54, 2.55, 2.62, 2.86, 2.95]}, "next_atom_beyond_those_A": 3.57, "Voronoi_volume_A3": 14.2}, "nearest_atom_to_that_site_now_A": 2.22, "P_to_that_A": 2.41, "over_the_lowest_form_eV": {"r²SCAN": 1.04}}, {"form": "D", "P": {"height_A": 1.11, "neighbours_A": {"Co": [2.16, 2.19], "Si": [2.19]}, "next_atom_beyond_those_A": 2.48, "Voronoi_volume_A3": 14.9, "from_the_nearest_Si_site_A": 0.07, "moment_muB": 0.0}, "emptiest_Si_site_before_it_was_emptied": {"height_A": 0.04, "neighbours_A": {"Co": [2.28, 2.31, 2.34, 2.4], "Si": [2.57, 2.71, 2.73, 2.78, 2.81, 2.84]}, "next_atom_beyond_those_A": 3.5, "Voronoi_volume_A3": 14.8}, "nearest_atom_to_that_site_now_A": 2.34, "P_to_that_A": 2.72, "over_the_lowest_form_eV": {"r²SCAN": 1.13}}, {"form": "E", "P": {"height_A": 1.1, "neighbours_A": {"Co": [2.16, 2.18], "Si": [2.19]}, "next_atom_beyond_those_A": 2.46, "Voronoi_volume_A3": 13.3, "from_the_nearest_Si_site_A": 0.08}, "emptiest_Si_site_before_it_was_emptied": {"height_A": 2.4, "neighbours_A": {"Co": [2.23, 2.31, 2.32, 2.34, 2.55], "Si": [2.54, 2.67, 2.67, 2.68, 2.81, 2.82]}, "next_atom_beyond_those_A": 3.57, "Voronoi_volume_A3": 13.0}, "nearest_atom_to_that_site_now_A": 2.14, "P_to_that_A": 3.51, "over_the_lowest_form_eV": {"r²SCAN": 1.25}}, {"form": "F", "P": {"height_A": 0.03, "neighbours_A": {"Co": [2.23, 2.24, 2.25, 2.28]}, "next_atom_beyond_those_A": 2.55, "Voronoi_volume_A3": 14.6, "from_the_nearest_Si_site_A": 0.1}, "emptiest_Si_site_before_it_was_emptied": {"height_A": 1.49, "neighbours_A": {"Co": [2.26, 2.41, 2.42, 2.43], "Si": [2.49, 2.52, 2.6, 2.63, 2.83]}, "next_atom_beyond_those_A": 3.09, "Voronoi_volume_A3": 13.7}, "nearest_atom_to_that_site_now_A": 2.09, "P_to_that_A": 3.55, "over_the_lowest_form_eV": {"r²SCAN": 1.48}}, {"form": "G", "P": {"height_A": 0.98, "neighbours_A": {"Co": [2.18, 2.25, 2.3, 2.39], "Si": [2.48, 2.65]}, "next_atom_beyond_those_A": 2.9, "Voronoi_volume_A3": 13.9, "from_the_nearest_Si_site_A": 0.93, "moment_muB": -0.02}, "emptiest_Si_site_before_it_was_emptied": {"height_A": 0.04, "neighbours_A": {"Co": [2.28, 2.31, 2.34, 2.4], "Si": [2.57, 2.71, 2.73, 2.78, 2.81, 2.84]}, "next_atom_beyond_those_A": 3.5, "Voronoi_volume_A3": 14.8}, "nearest_atom_to_that_site_now_A": 2.32, "P_to_that_A": 2.8, "over_the_lowest_form_eV": {"r²SCAN": 2.1}}], "main_hops": [{"hop": 1, "between_forms": ["one that isn't listed", "one that isn't listed"], "atoms_that_move_A": [["P", 2.52]], "P_at_the_top": {"height_A": 0.52, "neighbours_A": {"Co": [2.06, 2.09], "Si": [2.12]}, "next_atom_beyond_those_A": 2.56, "Voronoi_volume_A3": 14.7}, "top_over_the_lowest_form_eV": {"r²SCAN": 1.92}}, {"hop": 2, "between_forms": ["B", "D"], "atoms_that_move_A": [["P", 2.72]], "P_at_the_top": {"height_A": 0.47, "neighbours_A": {"Co": [2.18], "Si": [2.21, 2.37]}, "next_atom_beyond_those_A": 2.86, "Voronoi_volume_A3": 16.8, "moment_muB": -0.0}, "top_over_its_two_ends_eV": {"r²SCAN": [1.17, 0.85]}, "top_over_the_lowest_form_eV": {"r²SCAN": 1.97}}, {"hop": 3, "between_forms": ["C", "E"], "atoms_that_move_A": [["Si", 2.38]], "Si_at_the_top": {"height_A": 1.55, "neighbours_A": {"Co": [2.17, 2.19]}, "next_atom_beyond_those_A": 2.64, "Voronoi_volume_A3": 17.4}, "top_over_its_two_ends_eV": {"r²SCAN": [0.97, 0.76]}, "top_over_the_lowest_form_eV": {"r²SCAN": 2.01}}, {"hop": 4, "between_forms": ["F", "G"], "atoms_that_move_A": [["P", 2.71]], "P_at_the_top": {"height_A": 0.75, "neighbours_A": {"Co": [2.12, 2.16], "Si": [2.17]}, "next_atom_beyond_those_A": 2.79, "Voronoi_volume_A3": 17.3}, "top_over_its_two_ends_eV": {"r²SCAN": [1.33, 0.71]}, "top_over_the_lowest_form_eV": {"r²SCAN": 2.81}}], "lowest_route_along_[1-10]": {"hops_in_a_repeat": 18, "repeat_A": {"[1-10]": 7.52, "[33-2]": 0.0}, "highest_hop": 3, "migration_barrier_eV": {"r²SCAN": 2.01, "PBEsol": 1.9, "RPBE": 1.64}}, "lowest_route_along_[33-2]": {"hops_in_a_repeat": 17, "repeat_A": {"[1-10]": 1.88, "[33-2]": 6.23}, "highest_hop": 4, "migration_barrier_eV": {"r²SCAN": 2.81, "PBEsol": 2.87, "RPBE": 2.38}}}], "result": {"in the perfect crystal": {"migration_barrier_eV": {"r²SCAN": 2.0, "PBEsol": 1.88, "RPBE": 1.77}}, "along [1-10]": {"migration_barrier_eV": {"r²SCAN": 2.01, "PBEsol": 1.9, "RPBE": 1.64}}, "along [33-2]": {"migration_barrier_eV": {"r²SCAN": 2.81, "PBEsol": 2.87, "RPBE": 2.38}}, "segregation_energy_eV_negative_if_bound": {"r²SCAN": -1.55, "PBEsol": -1.6, "RPBE": -1.31}, "easiest_top_over_the_lowest_state_in_the_perfect_crystal_eV": {"r²SCAN": 0.47, "PBEsol": 0.31, "RPBE": 0.33}, "easiest_direction_less_the_perfect_crystal_eV": {"r²SCAN": 0.01, "PBEsol": 0.02, "RPBE": -0.13}, "agreement": "In RPBE the migration barrier is lower along the boundary. In r²SCAN and PBEsol the difference is within 0.05 eV of zero. They span 0.15 eV, or 115% of the largest.", "with_the_segregation_energy_counted": {"about": "That difference plus the segregation energy is the change in the activation energy of the flux that this defect carries, while it's dilute and in equilibrium with the perfect crystal. A strongly bound one soon fills its sites, and then gains less. Another defect may carry more.", "easiest_direction_less_the_perfect_crystal_eV": {"r²SCAN": -1.53, "PBEsol": -1.57, "RPBE": -1.44}, "agreement": "The methods agree on the sign. In r²SCAN, PBEsol and RPBE that flux has a lower activation energy along the boundary. They span 0.13 eV, or 8% of the largest."}, "log10_rates": {"about": "The common logarithm of (kT/h) exp(−E/kT), per second, with that migration barrier as E. The prefactor is assumed, and entropies and correlation are left out, so it may be off by a few powers of ten. It's for a defect that is already there.", "at_100_C": {"easiest direction": {"r²SCAN": -14.3, "PBEsol": -12.8, "RPBE": -9.3, "spread": 5.0}, "perfect crystal": {"r²SCAN": -14.1, "PBEsol": -12.5, "RPBE": -11.0, "spread": 3.1}}, "at_400_C": {"easiest direction": {"r²SCAN": -1.9, "PBEsol": -1.1, "RPBE": 0.9, "spread": 2.8}, "perfect crystal": {"r²SCAN": -1.8, "PBEsol": -0.9, "RPBE": -0.1, "spread": 1.7}}}}, "structures": {"of": "P in place of Si, with one Si vacancy, at the boundary, relaxed in r²SCAN", "cell_A": [[9.3966, 6.233, 0.0], [-5.638, 6.233, 0.0], [0.0, 0.0, 24.167]], "boundary_at_z_A": 12.08, "symbols": "Co Co Co Co Co Co Si Si Si Si Si Si Si Si Si Si Si Si Si Si Si Si Si Si Si Si Co Co Co Co Co Co Co Co Co Co Co Co Co Co Co Co Co Co Co Co Co Co Co Co Co Co Co Co Co Co Co Co Co Co Co Co Co Co Co Co Co Co Co Co Co Co Co Co Co Co Co Co Co Co Si Si Si Si Si Si Si Si Si Si Si Si Si Si Si Si Si Si Si Si Si Si Si Si Si Si Si Si Si Si Si Si Si Si Si Si Si Si Si Si Si Si Si Si Si Si Si Si Si Si Si Si Si Si Si Si Si Si Si Si Si Si Si Si Si Si Si Si Si Si Si Si Si Si Si Si Si Si Si Si Si Si Si Si Si Si Si Si Si Si Si Si Si Si Si Si Si Si P", "lowest_form_A": [[7.51, 2.23, 22.85], [1.81, 0.6, 24.09], [5.7, 0.65, 24.14], [9.39, 8.46, 22.85], [3.69, 6.83, 24.09], [7.58, 6.89, 24.14], [5.77, 3.02, 0.04], [1.75, 3.0, 0.04], [3.74, 4.72, 1.1], [7.53, 4.78, 1.14], [3.75, 0.21, 1.38], [7.53, 0.15, 1.49], [1.9, 6.19, 22.57], [3.75, 0.09, 22.69], [7.52, 4.69, 23.04], [3.75, 4.53, 23.04], [7.65, 9.26, 0.04], [3.63, 9.23, 0.04], [5.62, 10.95, 1.1], [9.41, 11.02, 1.14], [5.63, 6.44, 1.38], [9.41, 6.39, 1.49], [3.78, 12.42, 22.57], [5.63, 6.33, 22.69], [9.4, 10.92, 23.04], [5.63, 10.76, 23.04], [5.64, 4.11, 2.04], [1.87, 4.05, 2.06], [3.76, 1.21, 3.46], [7.51, 1.22, 3.49], [3.76, 4.64, 5.27], [7.51, 4.64, 5.28], [1.88, 1.76, 6.75], [5.64, 1.77, 6.79], [5.62, 5.2, 8.54], [1.91, 5.2, 8.56], [7.51, 2.38, 10.02], [3.76, 2.28, 10.05], [1.87, 4.02, 10.78], [7.59, 5.66, 12.03], [3.66, 5.57, 12.09], [3.81, 2.08, 14.08], [7.52, 2.16, 14.04], [5.64, 5.01, 15.51], [1.89, 5.0, 15.54], [5.65, 1.6, 17.3], [1.88, 1.59, 17.33], [7.52, 4.49, 18.79], [3.76, 4.47, 18.84], [3.76, 1.05, 20.58], [7.51, 1.06, 20.58], [1.85, 3.91, 22.08], [5.66, 3.96, 22.09], [7.52, 10.35, 2.04], [3.75, 10.28, 2.06], [5.64, 7.44, 3.46], [9.39, 7.45, 3.49], [5.64, 10.87, 5.27], [9.4, 10.88, 5.28], [3.76, 7.99, 6.74], [7.51, 8.0, 6.78], [7.52, 11.43, 8.52], [3.75, 11.43, 8.53], [9.42, 8.57, 10.0], [5.63, 8.57, 9.99], [3.76, 10.26, 10.78], [9.45, 11.85, 12.06], [5.57, 11.83, 12.05], [5.58, 8.34, 14.05], [9.41, 8.41, 14.14], [7.5, 11.24, 15.51], [3.75, 11.23, 15.54], [7.5, 7.83, 17.31], [3.75, 7.82, 17.32], [9.39, 10.72, 18.79], [5.64, 10.7, 18.84], [5.64, 7.28, 20.58], [9.4, 7.3, 20.58], [3.73, 10.14, 22.08], [7.54, 10.19, 22.09], [5.64, 1.8, 2.29], [1.88, 1.77, 2.3], [3.77, 3.5, 3.29], [7.51, 3.5, 3.3], [1.88, 5.2, 4.06], [5.64, 5.2, 4.07], [1.88, 0.66, 4.74], [5.64, 0.67, 4.76], [3.77, 2.33, 5.56], [7.51, 2.34, 5.57], [1.89, 4.08, 6.46], [5.63, 4.07, 6.47], [3.76, 5.75, 7.27], [7.52, 5.75, 7.28], [7.54, 1.21, 8.01], [3.76, 1.21, 7.98], [1.9, 2.87, 8.7], [5.64, 2.91, 8.77], [7.42, 4.67, 9.75], [3.85, 4.61, 9.76], [7.65, 0.13, 10.57], [5.56, 6.25, 10.64], [1.87, 1.56, 10.96], [5.67, 1.69, 10.98], [3.58, 3.21, 12.12], [7.71, 3.29, 12.08], [1.88, 1.44, 13.22], [5.62, 6.04, 13.43], [1.89, 6.06, 13.56], [3.77, 4.42, 14.34], [7.5, 4.46, 14.32], [5.65, 2.75, 15.34], [1.92, 2.73, 15.35], [7.53, 1.03, 16.08], [3.76, 1.02, 16.12], [7.51, 5.58, 16.78], [3.77, 5.56, 16.8], [5.63, 3.91, 17.62], [1.88, 3.9, 17.63], [7.52, 2.18, 18.5], [3.77, 2.17, 18.51], [5.65, 0.5, 19.31], [1.87, 0.49, 19.32], [1.87, 5.04, 20.02], [5.65, 5.04, 20.03], [7.51, 3.38, 20.75], [3.76, 3.34, 20.82], [1.95, 1.62, 21.75], [5.56, 1.64, 21.78], [7.52, 8.04, 2.29], [3.76, 8.0, 2.29], [5.65, 9.73, 3.29], [9.39, 9.73, 3.3], [3.76, 11.43, 4.06], [7.52, 11.44, 4.07], [3.76, 6.89, 4.74], [7.51, 6.9, 4.76], [5.64, 8.56, 5.56], [9.39, 8.57, 5.57], [3.76, 10.29, 6.47], [7.52, 10.31, 6.46], [5.63, 11.98, 7.27], [9.43, 11.98, 7.29], [9.4, 7.44, 7.96], [5.62, 7.44, 7.99], [3.75, 9.08, 8.74], [7.5, 9.14, 8.75], [9.34, 10.89, 9.72], [5.71, 10.86, 9.71], [9.36, 6.3, 10.5], [7.54, 12.39, 10.62], [3.73, 7.72, 12.93], [7.49, 7.96, 10.95], [5.48, 9.45, 12.08], [9.51, 9.46, 12.12], [7.52, 7.75, 13.18], [7.51, 12.21, 13.44], [3.74, 12.31, 13.56], [5.62, 10.65, 14.33], [9.4, 10.69, 14.36], [7.48, 8.96, 15.33], [3.74, 8.93, 15.31], [9.39, 7.26, 16.12], [5.62, 7.26, 16.09], [9.39, 11.81, 16.78], [5.63, 11.79, 16.8], [7.51, 10.14, 17.61], [3.76, 10.12, 17.61], [9.39, 8.4, 18.5], [5.63, 8.4, 18.51], [7.52, 6.73, 19.32], [3.75, 6.73, 19.32], [3.75, 11.28, 20.02], [7.52, 11.28, 20.03], [9.39, 9.61, 20.75], [5.64, 9.57, 20.82], [3.83, 7.86, 21.76], [7.44, 7.88, 21.77], [5.67, 1.46, 13.16]], "top_of_the_easiest_route_A": [[7.51, 2.23, 22.85], [1.81, 0.6, 24.09], [5.7, 0.65, 24.14], [9.39, 8.46, 22.85], [3.69, 6.83, 24.09], [7.58, 6.89, 24.14], [5.77, 3.02, 0.04], [1.75, 3.0, 0.04], [3.74, 4.72, 1.1], [7.53, 4.78, 1.14], [3.75, 0.21, 1.38], [7.53, 0.15, 1.49], [1.9, 6.19, 22.57], [3.75, 0.09, 22.69], [7.52, 4.69, 23.04], [3.75, 4.53, 23.04], [7.65, 9.26, 0.04], [3.63, 9.23, 0.04], [5.62, 10.95, 1.1], [9.41, 11.02, 1.14], [5.63, 6.44, 1.38], [9.41, 6.39, 1.49], [3.78, 12.42, 22.57], [5.63, 6.33, 22.69], [9.4, 10.92, 23.04], [5.63, 10.76, 23.04], [5.64, 4.11, 2.03], [1.87, 4.04, 2.05], [3.76, 1.2, 3.46], [7.51, 1.21, 3.49], [3.76, 4.63, 5.26], [7.51, 4.63, 5.26], [1.88, 1.71, 6.75], [5.63, 1.78, 6.76], [5.62, 5.22, 8.51], [1.88, 5.17, 8.48], [7.45, 2.31, 10.05], [3.78, 2.38, 10.0], [1.89, 4.02, 10.77], [7.61, 5.68, 11.99], [3.7, 5.62, 12.09], [3.76, 2.16, 14.08], [7.52, 2.24, 14.12], [5.64, 5.05, 15.54], [1.91, 5.04, 15.6], [5.64, 1.62, 17.33], [1.9, 1.61, 17.34], [7.52, 4.5, 18.81], [3.77, 4.48, 18.86], [3.76, 1.06, 20.59], [7.52, 1.07, 20.59], [1.85, 3.91, 22.08], [5.66, 3.96, 22.1], [7.52, 10.34, 2.03], [3.75, 10.28, 2.06], [5.63, 7.44, 3.45], [9.4, 7.44, 3.48], [5.63, 10.86, 5.26], [9.4, 10.85, 5.25], [3.73, 7.98, 6.74], [7.5, 7.96, 6.74], [7.57, 11.32, 8.46], [3.76, 11.41, 8.52], [9.39, 8.65, 9.98], [5.57, 8.49, 10.01], [3.75, 10.24, 10.76], [9.53, 11.83, 12.21], [5.51, 11.8, 12.1], [5.64, 8.37, 14.11], [9.43, 8.43, 14.13], [7.52, 11.27, 15.54], [3.77, 11.27, 15.57], [7.53, 7.85, 17.33], [3.76, 7.85, 17.34], [9.4, 10.74, 18.81], [5.64, 10.72, 18.85], [5.64, 7.29, 20.59], [9.4, 7.3, 20.59], [3.73, 10.14, 22.08], [7.54, 10.19, 22.1], [5.63, 1.8, 2.29], [1.88, 1.76, 2.29], [3.77, 3.49, 3.28], [7.5, 3.49, 3.29], [1.88, 5.19, 4.05], [5.63, 5.2, 4.05], [1.88, 0.64, 4.73], [5.63, 0.65, 4.76], [3.75, 2.32, 5.56], [7.5, 2.33, 5.55], [1.88, 4.03, 6.42], [5.63, 4.08, 6.45], [3.72, 5.73, 7.26], [7.53, 5.73, 7.27], [7.49, 1.19, 7.97], [3.76, 1.17, 8.01], [1.88, 2.88, 8.69], [5.63, 2.94, 8.73], [7.42, 4.62, 9.7], [3.85, 4.62, 9.74], [7.41, 0.01, 10.47], [5.64, 6.17, 10.63], [1.95, 1.48, 10.85], [3.54, 3.26, 12.11], [7.7, 3.29, 12.14], [5.66, 1.54, 13.13], [1.88, 1.46, 13.16], [5.66, 6.05, 13.46], [1.9, 6.13, 13.64], [3.77, 4.46, 14.37], [7.52, 4.51, 14.38], [5.63, 2.76, 15.35], [1.9, 2.76, 15.36], [7.52, 1.07, 16.12], [3.77, 1.05, 16.1], [7.52, 5.6, 16.81], [3.78, 5.6, 16.84], [5.64, 3.93, 17.63], [1.89, 3.91, 17.65], [7.52, 2.19, 18.51], [3.77, 2.19, 18.52], [5.65, 0.51, 19.33], [1.88, 0.51, 19.33], [1.88, 5.06, 20.04], [5.65, 5.06, 20.04], [7.51, 3.39, 20.76], [3.77, 3.35, 20.83], [1.95, 1.62, 21.76], [5.56, 1.65, 21.78], [7.51, 8.03, 2.29], [3.75, 8.0, 2.29], [5.64, 9.72, 3.28], [9.38, 9.72, 3.28], [3.76, 11.42, 4.05], [7.52, 11.43, 4.06], [3.75, 6.88, 4.73], [7.51, 6.88, 4.73], [5.62, 8.55, 5.55], [9.4, 8.55, 5.56], [3.76, 10.29, 6.44], [7.51, 10.26, 6.41], [5.66, 11.94, 7.29], [9.41, 11.99, 7.24], [9.39, 7.43, 7.96], [5.61, 7.44, 7.94], [3.72, 9.09, 8.7], [7.45, 9.07, 8.71], [8.21, 11.36, 10.53], [5.74, 10.86, 9.74], [9.38, 6.33, 10.47], [3.7, 7.77, 10.94], [7.51, 7.97, 10.94], [5.49, 9.44, 12.11], [9.58, 9.48, 12.11], [7.55, 7.78, 13.18], [3.75, 7.72, 13.22], [7.54, 12.28, 13.48], [3.75, 12.34, 13.58], [5.65, 10.69, 14.36], [9.42, 10.71, 14.39], [7.52, 8.99, 15.35], [3.78, 9.0, 15.37], [9.41, 7.29, 16.13], [5.64, 7.29, 16.14], [9.4, 11.84, 16.8], [5.65, 11.82, 16.83], [7.52, 10.16, 17.63], [3.77, 10.15, 17.64], [9.41, 8.43, 18.51], [5.65, 8.42, 18.52], [7.53, 6.75, 19.33], [3.75, 6.74, 19.33], [3.76, 11.29, 20.04], [7.53, 11.29, 20.04], [9.39, 9.62, 20.76], [5.64, 9.58, 20.82], [3.83, 7.86, 21.76], [7.44, 7.88, 21.78], [5.56, 1.58, 10.93]]}, "run_times": ["search for forms and paths on the learned potential PET-MAD (179 atoms): 9,926 s on 16 vCPUs (AMD EPYC).", "r²SCAN relaxations of forms, paths and saddles in the DFT code, 15 runs (179 atoms): 13 to 142 s each on one H100.", "force constants on the learned potential PET-MAD, from which DFT's optimiser starts, 11 runs (179 atoms): 70 to 508 s each on 8 vCPUs (AMD EPYC, Intel Xeon).", "search for forms and paths on the learned potential PET-MAD, 13 runs (95 to 179 atoms): 2 to 1,406 s each on 8 vCPUs (AMD EPYC, Intel Xeon).", "r²SCAN single point, with a search for lower electronic states, in the DFT code, 15 runs (95 to 324 atoms): 56 to 100 s each on one H100.", "PBEsol stresses of the perfect crystal, for its lattice, in the DFT code (3 atoms): 6 s on 16 vCPUs (AMD EPYC).", "PBEsol single point, with a search for lower electronic states, in the DFT code, 5 runs (179 to 180 atoms): 23 to 26 s each on one H100.", "RPBE stresses of the perfect crystal, for its lattice, in the DFT code (3 atoms): 6 s on 16 vCPUs (AMD EPYC).", "RPBE single point, with a search for lower electronic states, in the DFT code, 4 runs (179 atoms): 24 to 30 s each on one H100.", "RPBE single point, with a search for lower electronic states, in the DFT code (180 atoms): 26 s on one H200.", "r²SCAN relaxations of forms, paths and saddles in the DFT code, 6 runs (95 atoms): 347 to 1,019 s each on 8 vCPUs (AMD EPYC 9755, Intel Xeon).", "r²SCAN single point, with a search for lower electronic states, in the DFT code, 6 runs (95 to 96 atoms): 340 to 878 s each on 8 vCPUs (AMD EPYC, AMD EPYC 9755, Intel Xeon).", "r²SCAN single point, with a search for lower electronic states, in the DFT code, in which at least one calculation stopped for want of memory (95 atoms): 810 s on 8 vCPUs (Intel Xeon).", "PBEsol single point, with a search for lower electronic states, in the DFT code, 4 runs (95 to 96 atoms): 149 to 494 s each on 8 vCPUs (AMD EPYC, AMD EPYC 9755, Intel Xeon).", "RPBE single point, with a search for lower electronic states, in the DFT code, 4 runs (95 to 96 atoms): 137 to 273 s each on 8 vCPUs (AMD EPYC, AMD EPYC 9755, Intel Xeon).", "r²SCAN relaxation (95 atoms): 93 s on 8 vCPUs (AMD EPYC 9755).", "r²SCAN relaxation (323 atoms): 15 s on one H100."]}